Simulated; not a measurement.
{"formula": "Gd4Se3S4", "space_group": "C2/m", "property": "altermagnetism and spin splitting", "method": {"name": "r²SCAN+rVV10", "program": "dft", "known_error": "Its classing of a given order agreed with a second analysis for all 137 antiferromagnets in our tests, so it is as sure as the calculated order and structure."}, "notes": ["These values belong to the calculated collinear order, which may well not be the real one, and another order would have others.", "In the calculated order, spins are opposed in all of the Gd–Gd pairs at 3.99 Å and in none at 4.10 Å. The real crystal's pattern can be another.", "The remaining notes are on the crystal's structure and ground state.", "The gap in r²SCAN+rVV10 is typically 20 to 30% too narrow, by our tests.", "r²SCAN+rVV10 can choose the wrong magnetic order, or give one to a crystal that really has none."], "values": {"is_altermagnet": false, "largest_spin_moment_within_a_sphere_μB": 6.96, "best_other_order_less_best_altermagnet_meV_per_magnetic_atom": -1.1}, "structure": {"cell": {"a": 6.725, "b": 13.179, "c": 6.717, "beta": 105.69}, "sites": [["Gd", "8j", 0.2449, 0.3443, 0.7469], ["Se", "2a", 0, 0, 0], ["Se", "4i", 0.3884, 0, 0.6118], ["S", "4g", 0, 0.2917, 0], ["S", "4h", 0, 0.205, 0.5]], "relaxed_in": "r²SCAN+rVV10", "starting_structure": "a guess, made by putting other elements into another crystal's structure, and relaxing or resizing it with learned potentials"}, "ground_state": {"method": "r²SCAN+rVV10", "program": "dft", "energy_above_hull_meV_per_atom": 22, "magnetic_order": "antiferromagnetic"}, "notes_on_the_results": {"notes": ["It isn't an altermagnet, since an inversion takes one spin's atoms to the other's, which makes the two spins' bands the same at every k-point. Of the orders that were searched, the best altermagnet lies 1.1 meV per Gd higher. That compares the best order of each sort on the structure and k-points of the search's rougher runs, and so leaves out what each gains by relaxing."]}}